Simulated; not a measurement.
{"material": "P6₃/mmc La(0001) on Cmc2₁ Mg₂PN₃(100)", "family": "metals on semiconductors and insulators", "design": {"substrate": "Mg2PN3", "film": "La", "fit": 1}, "method": "One abrupt interface between two stoichiometric slabs in vacuum, at 0 K, with the film strained to the substrate. Indices are on the axes of each space group's standard setting. Each crystal was relaxed beforehand in r²SCAN+rVV10 in VASP. The learned potential PET-MAD ranked its faces and endings, and with D3 chose the arrangement, and but for magnetic metals and some other magnets set the film's thinning and inner displacements and each slab's far face, which DFT holds as they are. r²SCAN+rVV10 in our DFT code (PAW, 480 eV, dipole correction) relaxed up to 6 Å on each side of the interface, and the same atoms of each slab alone, for up to three pairs of endings. The values are those of the pair with the highest work of separation less the cost of its two cuts, which is the potential's less what the bare slabs gain in DFT. Band edges are those of the unstrained bulk crystals in HSE06, plus any spin–orbit shift from r²SCAN in VASP, lined up by the atoms' potentials in each slab's middle, and followed to the interface along any field there.", "check_against_measurements": {"summary": "The barriers were compared with published measurements on 249 pairs, whatever face was measured and with a pair's two barriers related by its measured gap, and were 0.45 eV off for electrons and 0.53 for holes (root mean square), with the largest misses on wide gaps. Their differences between two substrates under one metal beat predicting none, though for electrons only narrowly without the gaps of over 5 eV, but those between two metals on one substrate didn't: they were 0.44 eV off against 0.38, though 70% of those measured at 0.2 eV or more had the right sign. The works were compared with those of 62 pairs, mostly from liquid drops on ceramics or glass and then raised by 28% (the median by which the solid metals' calculated surface energies exceed their liquids' measured surface tensions), and were 0.76 J/m² too high on average, most of all on nitrides, SiC and diamond, and their differences were worse than predicting none (1.04 against 0.54 J/m²). The dipole is unchecked. Where two metals' barriers were calculated to differ by 0.65 eV or more, the measured difference was typically a third of that, so a ranking of metals is the calculation's, and may not hold in real contacts. The 25 electron barriers that were calculated at 0.6 eV or less, with 1.5 eV or more for holes, were 0.5 eV too low on average. About a fifth of the library was added after this comparison: most of its magnets, ordered alloys and semimetals, every crystal of over 24 atoms, and those with Pr, Nd or a noble gas. Eleven electron barriers with those metals, seven of them Cr's, were then 0.77 eV off, or 0.43 without Cr on BN, which was 2.2 eV too low. Three more were stopped unfinished.", "properties": {"electron barrier": {"bar": "missed, with an error in a change of substrate of 0.63 eV, against a bar of 0.40 and 1.31 for predicting no change", "least_change_taken_as_resolved": "0.65 eV"}, "hole barrier": {"bar": "missed, with an error in a change of substrate of 0.80 eV, against a bar of 0.40 and 1.71 for predicting no change", "least_change_taken_as_resolved": "0.8 eV"}}, "failed": {"a barrier's change between two metals on one substrate": "an error of 0.44 eV, against a bar of 0.40 and 0.38 for predicting no change", "work of separation": "an error in a change of 1.04 J/m², against a bar of 0.45 and 0.54 for predicting no change"}}, "known_limit": "Against measurements of liquid metals on crystals with a gap, this method's works of separation did worse than predicting no change. They are those of ideal, clean faces, and can be many times the measured ones, above all on diamond, SiC and nitrides.", "warnings": ["Nothing tests how far the two crystals would react in time, or whether this interface could be grown. Other faces, endings or oxygen contents can give very different values."], "caution": "Some of these results are doubtful; see the notes after them.", "substrate": {"formula": "Mg2PN3", "space_group": "Cmc2_1", "lattice_lengths_A": [9.699, 5.637, 4.687], "face": "(100)", "cells_in_the_ending": 1, "outer_planes_before_relaxing": "Mg₂N₂, P₂N₂ at 1.6 Å, Mg₂N₂ at 3.1 Å", "on_the_relaxed_bare_face": "each element's outermost atom lies at a depth of 0.0 Å for Mg, 0.1 Å for N and 1.5 Å for P", "hse06_gap_eV": 5.15, "r2scan_rvv10_gap_without_spin_orbit_coupling_eV": 4.32, "spin_orbit_coupling_included": false, "bare_ionisation_energy_eV": 4.44, "bare_electron_affinity_eV": -0.71}, "film": {"formula": "La", "space_group": "P6_3/mmc", "lattice_lengths_A": [3.75, 3.75, 11.956], "face": "(0001)", "cells_in_the_ending": 1, "outer_planes_before_relaxing": "La, La at 3.0 Å", "note": "The lattice lengths are the unstrained crystal's, and the bare levels the strained film's.", "bare_work_function_eV": 3.46}, "fit": "9 cells of La(0001) on 4 of Mg₂PN₃(100), with [2-1-10] along [01-2], in 105.7 Å² and 228 atoms; the film is strained by +0.2% and −3.8% in the plane and +2.3% along its normal", "values": {"electron_barrier_eV": 2.68, "hole_barrier_eV": 2.47, "work_of_separation_J_per_m2": 1.59, "shortest_distance_across_A": 2.47, "interface_dipole_eV": 1.48}, "standard_errors": {}, "definitions": {"electron_barrier_eV": "The substrate's conduction edge less the Fermi level.", "hole_barrier_eV": "The Fermi level less the substrate's valence edge.", "work_of_separation_J_per_m2": "The energy to part the interface into two relaxed slabs, with the film still strained.", "shortest_distance_across_A": "The shortest distance between an atom of the substrate and one of the film.", "interface_dipole_eV": "How far joining raises the film's levels against the substrate's, from where a common vacuum level puts them."}, "search": ["the learned potential PET-MAD, with D3's dispersion, relaxed 32 placings, and has a work of separation of 1.63 J/m² for this one", "Mg₂PN₃ ends, before relaxing and in one cell of its face, in Mg₂N₂, P₂N₂ at 1.6 Å, Mg₂N₂ at 3.1 Å", "La ends, before relaxing and in one cell of its face, in La, La at 3.0 Å"], "other_endings": [], "bonding": "shortest distance across 2.47 Å (La–N, the film's atom first); contacts within 1.17 times their covalent radii and 0.7 Å of both atoms' shortest: La–N 7.6 per nm² at 2.47–2.57 Å, La–Mg 2.8 per nm² at 3.14–3.63 Å", "structure": {"cell_A": [[9.373, 5.637, 0.0], [-9.373, 5.637, 0.0], [0.0, 0.0, 43.2]], "symbols": "Mg Mg N N P P N N N N Mg Mg Mg Mg N N P P N N N N Mg Mg Mg Mg N N P P N N N N Mg Mg Mg Mg N N P P N N N N Mg Mg Mg Mg N N P P N N N N Mg Mg Mg Mg N N P P N N N N Mg Mg Mg Mg N N P P N N N N Mg Mg Mg Mg N N P P N N N N Mg Mg Mg Mg N N P P N N N N Mg Mg Mg Mg N N P P N N N N Mg Mg Mg Mg N N P P N N N N Mg Mg Mg Mg N N P P N N N N Mg Mg Mg Mg N N P P N N N N Mg Mg Mg Mg N N P P N N N N Mg Mg Mg Mg N N P P N N N N Mg Mg Mg Mg N N P P N N N N Mg Mg La La La La La La La La La La La La La La La La La La La La La La La La La La La La La La La La La La La La", "substrate_atoms": 192, "positions_from_the_learned_potential_A": [[-2.31, 7.53, 7.17], [0.04, 9.38, 7.17], [-0.22, 7.37, 7.28], [-2.56, 9.55, 7.28], [7.13, 4.71, 8.65], [-4.58, 6.57, 8.64], [-0.57, 10.66, 8.67], [-2.92, 6.25, 8.67], [-2.58, 9.56, 10.03], [-0.23, 7.35, 10.03], [-0.01, 9.4, 10.26], [-2.35, 7.51, 10.26], [7.02, 4.7, 11.94], [-0.01, 6.57, 11.94], [-0.24, 10.16, 12.16], [-2.58, 6.75, 12.16], [-2.24, 7.54, 13.52], [4.79, 3.73, 13.52], [-0.58, 7.84, 13.52], [-2.92, 9.08, 13.52], [-2.58, 6.75, 14.88], [-0.24, 10.16, 14.88], [-0.01, 6.57, 15.11], [7.02, 4.7, 15.11], [-2.35, 7.52, 16.79], [-0.01, 9.39, 16.79], [-0.24, 7.35, 17.01], [-2.58, 9.56, 17.01], [7.13, 4.72, 18.37], [-4.59, 6.55, 18.37], [-0.58, 10.65, 18.37], [-2.92, 6.26, 18.37], [-2.58, 9.56, 19.73], [-0.24, 7.35, 19.73], [0.0, 9.39, 19.94], [-2.35, 7.52, 19.95], [7.05, 4.7, 21.6], [-0.02, 6.58, 21.64], [-0.22, 10.16, 21.85], [-2.56, 6.72, 21.85], [-2.25, 7.54, 23.21], [4.79, 3.73, 23.18], [-0.58, 7.83, 23.22], [-2.92, 9.07, 23.13], [-2.62, 6.77, 24.59], [-0.3, 10.17, 24.59], [0.05, 6.63, 24.83], [6.93, 4.71, 24.69], [2.38, 1.9, 7.17], [4.72, 3.74, 7.17], [-4.9, 7.37, 7.28], [2.13, 3.91, 7.28], [2.45, 4.71, 8.65], [0.1, 0.93, 8.64], [4.11, 5.02, 8.67], [-7.6, 6.25, 8.67], [2.11, 3.92, 10.03], [-4.92, 7.35, 10.03], [4.68, 3.76, 10.26], [2.33, 1.88, 10.26], [2.34, 4.7, 11.94], [-4.69, 6.57, 11.94], [4.45, 4.53, 12.16], [-7.27, 6.75, 12.16], [2.44, 1.91, 13.52], [0.1, 3.73, 13.52], [-5.27, 7.84, 13.52], [1.76, 3.44, 13.52], [-7.27, 6.75, 14.88], [4.45, 4.53, 14.88], [-4.69, 6.57, 15.11], [2.34, 4.7, 15.11], [2.34, 1.88, 16.79], [4.68, 3.75, 16.79], [-4.92, 7.35, 17.01], [2.11, 3.93, 17.01], [2.44, 4.72, 18.37], [0.1, 0.91, 18.37], [4.11, 5.02, 18.37], [-7.61, 6.26, 18.37], [2.11, 3.93, 19.73], [-4.92, 7.35, 19.73], [4.68, 3.76, 19.94], [2.34, 1.88, 19.95], [2.32, 4.7, 21.63], [-4.68, 6.57, 21.61], [4.42, 4.55, 21.83], [-7.29, 6.75, 21.85], [2.45, 1.9, 23.21], [0.11, 3.75, 23.23], [-5.27, 7.84, 23.17], [1.78, 3.44, 23.23], [-7.21, 6.72, 24.59], [4.52, 4.53, 24.57], [-4.76, 6.58, 24.76], [2.39, 4.66, 24.8], [2.38, 7.53, 7.17], [-4.65, 3.74, 7.17], [4.47, 7.37, 7.28], [2.13, 9.55, 7.28], [-6.93, 4.71, 8.65], [0.1, 6.57, 8.64], [-5.26, 5.02, 8.67], [1.77, 6.25, 8.67], [2.11, 9.56, 10.03], [4.46, 7.35, 10.03], [-4.7, 3.76, 10.26], [2.33, 7.51, 10.26], [-7.04, 4.7, 11.94], [4.68, 6.57, 11.94], [-4.92, 4.53, 12.16], [2.11, 6.75, 12.16], [2.44, 7.54, 13.52], [0.1, 9.37, 13.52], [4.11, 7.84, 13.52], [1.76, 9.08, 13.52], [2.11, 6.75, 14.88], [-4.92, 4.53, 14.88], [4.68, 6.57, 15.11], [-7.04, 4.7, 15.11], [2.34, 7.52, 16.79], [-4.69, 3.75, 16.79], [4.45, 7.35, 17.01], [2.11, 9.56, 17.01], [-6.93, 4.72, 18.37], [0.1, 6.55, 18.37], [-5.27, 5.02, 18.37], [1.76, 6.26, 18.37], [2.11, 9.56, 19.73], [4.45, 7.35, 19.73], [-4.7, 3.76, 19.96], [2.33, 7.51, 19.96], [-7.06, 4.7, 21.65], [4.69, 6.58, 21.62], [-4.95, 4.55, 21.86], [2.09, 6.75, 21.88], [2.45, 7.55, 23.24], [0.09, 9.37, 23.23], [4.12, 7.85, 23.18], [1.76, 9.08, 23.26], [2.18, 6.75, 24.64], [-4.88, 4.5, 24.62], [4.67, 6.63, 24.78], [-7.02, 4.61, 24.92], [-2.31, 1.9, 7.17], [0.04, 3.74, 7.17], [-0.22, 1.73, 7.28], [-2.56, 3.91, 7.28], [-2.24, 4.71, 8.65], [4.79, 6.57, 8.64], [-0.57, 5.02, 8.67], [6.46, 6.25, 8.67], [-2.58, 3.92, 10.03], [-0.23, 1.71, 10.03], [-0.01, 3.76, 10.26], [-2.35, 1.88, 10.26], [-2.35, 4.7, 11.94], [-0.01, 0.94, 11.94], [-0.24, 4.53, 12.16], [6.79, 6.75, 12.16], [-2.24, 1.91, 13.52], [-4.59, 3.73, 13.52], [-0.58, 2.2, 13.52], [-2.92, 3.44, 13.52], [6.79, 6.75, 14.88], [-0.24, 4.53, 14.88], [-0.01, 0.94, 15.11], [-2.35, 4.7, 15.11], [-2.35, 1.88, 16.79], [-0.01, 3.75, 16.79], [-0.24, 1.71, 17.01], [-2.58, 3.93, 17.01], [-2.24, 4.72, 18.37], [4.79, 6.55, 18.37], [-0.58, 5.02, 18.37], [6.45, 6.26, 18.37], [-2.58, 3.93, 19.73], [-0.24, 1.71, 19.73], [0.0, 3.75, 19.94], [-2.35, 1.88, 19.95], [-2.32, 4.69, 21.61], [-0.01, 0.94, 21.63], [-0.21, 4.54, 21.85], [6.81, 6.73, 21.86], [-2.23, 1.92, 23.21], [-4.58, 3.74, 23.21], [-0.57, 2.22, 23.21], [-2.91, 3.45, 23.16], [6.79, 6.8, 24.6], [-0.22, 4.57, 24.59], [0.03, 0.96, 24.78], [-2.33, 4.71, 24.74], [-3.3, 4.73, 36.03], [-5.3, 4.74, 33.23], [3.58, 8.32, 30.6], [-7.28, 4.4, 28.43], [-0.18, 6.61, 36.03], [-2.17, 6.62, 33.23], [-2.6, 4.61, 30.06], [-2.59, 7.2, 27.07], [2.94, 8.49, 36.03], [0.95, 8.49, 33.23], [0.16, 6.87, 29.89], [-0.5, 9.74, 27.08], [-0.18, 2.85, 36.03], [-2.17, 2.86, 33.23], [6.1, 6.52, 29.93], [-4.49, 4.07, 27.09], [2.94, 4.73, 36.03], [0.95, 4.74, 33.23], [0.06, 2.87, 30.04], [-0.1, 4.09, 27.11], [6.07, 6.61, 36.03], [4.08, 6.62, 33.23], [2.97, 4.61, 30.1], [2.45, 7.04, 27.22], [-6.43, 6.61, 36.03], [0.95, 0.98, 33.23], [0.1, 10.8, 30.56], [-2.36, 1.6, 27.07], [-3.3, 8.49, 36.03], [4.08, 2.86, 33.23], [-5.64, 6.86, 30.15], [2.24, 1.58, 27.12], [-0.18, 10.36, 36.03], [7.2, 4.74, 33.23], [-2.93, 8.48, 30.34], [4.75, 4.02, 27.08]], "relaxed_positions_A": [[-2.31, 7.53, 7.17], [0.04, 9.38, 7.17], [-0.22, 7.37, 7.28], [-2.56, 9.55, 7.28], [7.13, 4.71, 8.65], [-4.58, 6.57, 8.64], [-0.57, 10.66, 8.67], [-2.92, 6.25, 8.67], [-2.58, 9.56, 10.03], [-0.23, 7.35, 10.03], [-0.01, 9.4, 10.26], [-2.35, 7.51, 10.26], [7.02, 4.7, 11.94], [-0.01, 6.57, 11.94], [-0.24, 10.16, 12.16], [-2.58, 6.75, 12.16], [-2.24, 7.54, 13.52], [4.79, 3.73, 13.52], [-0.58, 7.84, 13.52], [-2.92, 9.08, 13.52], [-2.58, 6.75, 14.88], [-0.24, 10.16, 14.88], [-0.01, 6.57, 15.11], [7.02, 4.7, 15.11], [-2.35, 7.52, 16.79], [-0.01, 9.39, 16.79], [-0.24, 7.35, 17.01], [-2.58, 9.56, 17.01], [7.13, 4.72, 18.37], [-4.59, 6.55, 18.37], [-0.58, 10.65, 18.37], [-2.92, 6.26, 18.37], [-2.58, 9.56, 19.73], [-0.24, 7.35, 19.73], [-0.0, 9.39, 19.96], [-2.36, 7.52, 19.96], [7.04, 4.7, 21.62], [-0.02, 6.58, 21.65], [-0.21, 10.16, 21.87], [-2.57, 6.73, 21.87], [-2.24, 7.54, 23.23], [4.78, 3.73, 23.21], [-0.58, 7.84, 23.22], [-2.93, 9.07, 23.16], [-2.56, 6.78, 24.63], [-0.3, 10.16, 24.62], [-0.03, 6.62, 24.84], [6.9, 4.69, 24.75], [2.38, 1.9, 7.17], [4.72, 3.74, 7.17], [-4.9, 7.37, 7.28], [2.13, 3.91, 7.28], [2.45, 4.71, 8.65], [0.1, 0.93, 8.64], [4.11, 5.02, 8.67], [-7.6, 6.25, 8.67], [2.11, 3.92, 10.03], [-4.92, 7.35, 10.03], [4.68, 3.76, 10.26], [2.33, 1.88, 10.26], [2.34, 4.7, 11.94], [-4.69, 6.57, 11.94], [4.45, 4.53, 12.16], [-7.27, 6.75, 12.16], [2.44, 1.91, 13.52], [0.1, 3.73, 13.52], [-5.27, 7.84, 13.52], [1.76, 3.44, 13.52], [-7.27, 6.75, 14.88], [4.45, 4.53, 14.88], [-4.69, 6.57, 15.11], [2.34, 4.7, 15.11], [2.34, 1.88, 16.79], [4.68, 3.75, 16.79], [-4.92, 7.35, 17.01], [2.11, 3.93, 17.01], [2.44, 4.72, 18.37], [0.1, 0.91, 18.37], [4.11, 5.02, 18.37], [-7.61, 6.26, 18.37], [2.11, 3.93, 19.73], [-4.92, 7.35, 19.73], [4.67, 3.76, 19.96], [2.33, 1.88, 19.96], [2.32, 4.72, 21.63], [-4.69, 6.57, 21.63], [4.43, 4.54, 21.86], [-7.28, 6.74, 21.85], [2.45, 1.9, 23.21], [0.11, 3.74, 23.22], [-5.26, 7.84, 23.19], [1.77, 3.43, 23.2], [-7.22, 6.75, 24.6], [4.49, 4.51, 24.61], [-4.74, 6.62, 24.81], [2.31, 4.65, 24.8], [2.38, 7.53, 7.17], [-4.65, 3.74, 7.17], [4.47, 7.37, 7.28], [2.13, 9.55, 7.28], [-6.93, 4.71, 8.65], [0.1, 6.57, 8.64], [-5.26, 5.02, 8.67], [1.77, 6.25, 8.67], [2.11, 9.56, 10.03], [4.46, 7.35, 10.03], [-4.7, 3.76, 10.26], [2.33, 7.51, 10.26], [-7.04, 4.7, 11.94], [4.68, 6.57, 11.94], [-4.92, 4.53, 12.16], [2.11, 6.75, 12.16], [2.44, 7.54, 13.52], [0.1, 9.37, 13.52], [4.11, 7.84, 13.52], [1.76, 9.08, 13.52], [2.11, 6.75, 14.88], [-4.92, 4.53, 14.88], [4.68, 6.57, 15.11], [-7.04, 4.7, 15.11], [2.34, 7.52, 16.79], [-4.69, 3.75, 16.79], [4.45, 7.35, 17.01], [2.11, 9.56, 17.01], [-6.93, 4.72, 18.37], [0.1, 6.55, 18.37], [-5.27, 5.02, 18.37], [1.76, 6.26, 18.37], [2.11, 9.56, 19.73], [4.45, 7.35, 19.73], [-4.71, 3.76, 19.97], [2.33, 7.52, 19.97], [-7.06, 4.69, 21.66], [4.68, 6.58, 21.64], [-4.94, 4.54, 21.87], [2.09, 6.77, 21.89], [2.44, 7.56, 23.26], [0.09, 9.38, 23.25], [4.11, 7.84, 23.22], [1.76, 9.1, 23.29], [2.15, 6.76, 24.66], [-4.83, 4.51, 24.63], [4.66, 6.62, 24.81], [-7.01, 4.65, 24.94], [-2.31, 1.9, 7.17], [0.04, 3.74, 7.17], [-0.22, 1.73, 7.28], [-2.56, 3.91, 7.28], [-2.24, 4.71, 8.65], [4.79, 6.57, 8.64], [-0.57, 5.02, 8.67], [6.46, 6.25, 8.67], [-2.58, 3.92, 10.03], [-0.23, 1.71, 10.03], [-0.01, 3.76, 10.26], [-2.35, 1.88, 10.26], [-2.35, 4.7, 11.94], [-0.01, 0.94, 11.94], [-0.24, 4.53, 12.16], [6.79, 6.75, 12.16], [-2.24, 1.91, 13.52], [-4.59, 3.73, 13.52], [-0.58, 2.2, 13.52], [-2.92, 3.44, 13.52], [6.79, 6.75, 14.88], [-0.24, 4.53, 14.88], [-0.01, 0.94, 15.11], [-2.35, 4.7, 15.11], [-2.35, 1.88, 16.79], [-0.01, 3.75, 16.79], [-0.24, 1.71, 17.01], [-2.58, 3.93, 17.01], [-2.24, 4.72, 18.37], [4.79, 6.55, 18.37], [-0.58, 5.02, 18.37], [6.45, 6.26, 18.37], [-2.58, 3.93, 19.73], [-0.24, 1.71, 19.73], [-0.0, 3.75, 19.95], [-2.35, 1.88, 19.96], [-2.33, 4.7, 21.62], [-0.01, 0.94, 21.63], [-0.22, 4.54, 21.85], [6.8, 6.73, 21.86], [-2.23, 1.91, 23.22], [-4.57, 3.74, 23.23], [-0.57, 2.2, 23.2], [-2.91, 3.44, 23.17], [6.8, 6.78, 24.61], [-0.21, 4.53, 24.6], [-0.01, 0.97, 24.8], [-2.34, 4.7, 24.73], [-4.92, 4.68, 36.27], [-6.91, 4.69, 33.48], [3.5, 8.12, 30.67], [-7.17, 4.48, 28.56], [-1.8, 6.56, 36.27], [-3.79, 6.57, 33.48], [-2.85, 4.57, 30.42], [-2.53, 7.13, 27.16], [1.33, 8.44, 36.27], [-0.66, 8.45, 33.48], [0.18, 6.72, 30.13], [-0.42, 9.83, 27.07], [-1.8, 2.8, 36.27], [-3.79, 2.81, 33.48], [6.43, 6.59, 30.23], [-4.45, 4.14, 27.11], [1.33, 4.68, 36.27], [-0.66, 4.69, 33.48], [0.35, 2.54, 30.41], [-0.17, 4.07, 27.13], [4.45, 6.56, 36.27], [2.46, 6.57, 33.48], [3.15, 4.53, 30.46], [2.35, 6.99, 27.18], [-8.05, 6.56, 36.27], [-0.66, 0.93, 33.48], [0.05, 10.33, 30.71], [-2.43, 1.44, 27.12], [-4.92, 8.44, 36.27], [2.46, 2.81, 33.48], [-5.75, 6.66, 30.55], [2.23, 1.7, 27.08], [-1.8, 10.32, 36.27], [5.58, 4.69, 33.48], [-2.74, 8.43, 30.53], [4.55, 4.2, 27.15]], "largest_force_eV_per_A": 0.073}, "notes_on_the_results": {"warnings": ["The joined cell has rearranged, moving an atom of La in La by 1.7 Å, and another search could end elsewhere.", "Alone, the slab of La has rearranged, moving an atom of La by 1.6 Å. Its bare levels are that slab's, and the work is measured against it.", "In the joined cell, through much of the slab of La, some distances between neighbours have changed by about 0.4 Å beyond any strain, so it may no longer have the structure that is named."]}, "run_times": ["structure search with the learned potential PET-MAD and D3 (228 atoms): 612 s on 16 vCPUs (Intel Xeon).", "r²SCAN+rVV10 potentials and edges of a bulk crystal in our DFT code (12 atoms): 14 s on 16 vCPUs (Intel Xeon).", "HSE06 band edges of a bulk crystal in our DFT code (12 atoms): 14 s on 16 vCPUs (AMD EPYC).", "r²SCAN+rVV10 relaxation of a slab in our DFT code, 2 runs (192 to 228 atoms): 121 to 2,637 s each on 16 vCPUs (AMD EPYC, Intel Xeon).", "r²SCAN+rVV10 single point of a slab in our DFT code, 2 runs (192 to 228 atoms): 114 to 698 s each on 16 vCPUs (AMD EPYC).", "r²SCAN+rVV10 relaxation of a slab in our DFT code (36 atoms): 782 s on 16 vCPUs (AMD EPYC).", "r²SCAN+rVV10 single point of a slab in our DFT code (36 atoms): 127 s on 16 vCPUs (AMD EPYC)."]}